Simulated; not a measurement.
{"material": "Fd-3m ScNi₂(100) on 4H SiC(10-10)", "family": "metals on semiconductors and insulators", "design": {"substrate": "SiC 4H", "film": "ScNi2", "fit": 1}, "method": "One abrupt interface between two stoichiometric slabs in vacuum, at 0 K, with the film strained to the substrate. Indices are on the axes of each space group's standard setting. Each crystal was relaxed beforehand in r²SCAN+rVV10 in VASP. The learned potential PET-MAD ranked its faces and endings, and with D3 chose the arrangement, and but for magnetic metals and some other magnets set the film's thinning and inner displacements and each slab's far face, which DFT holds as they are. r²SCAN+rVV10 in our DFT code (PAW, 480 eV, dipole correction) relaxed up to 6 Å on each side of the interface, and the same atoms of each slab alone, for up to three pairs of endings. The values are those of the pair with the highest work of separation less the cost of its two cuts, which is the potential's less what the bare slabs gain in DFT. Band edges are those of the unstrained bulk crystals in HSE06, plus any spin–orbit shift from r²SCAN in VASP, lined up by the atoms' potentials in each slab's middle, and followed to the interface along any field there.", "check_against_measurements": {"summary": "The barriers were compared with published measurements on 249 pairs, whatever face was measured and with a pair's two barriers related by its measured gap, and were 0.45 eV off for electrons and 0.53 for holes (root mean square), with the largest misses on wide gaps. Their differences between two substrates under one metal beat predicting none, though for electrons only narrowly without the gaps of over 5 eV, but those between two metals on one substrate didn't: they were 0.44 eV off against 0.38, though 70% of those measured at 0.2 eV or more had the right sign. The works were compared with those of 62 pairs, mostly from liquid drops on ceramics or glass and then raised by 28% (the median by which the solid metals' calculated surface energies exceed their liquids' measured surface tensions), and were 0.76 J/m² too high on average, most of all on nitrides, SiC and diamond, and their differences were worse than predicting none (1.04 against 0.54 J/m²). The dipole is unchecked. Where two metals' barriers were calculated to differ by 0.65 eV or more, the measured difference was typically a third of that, so a ranking of metals is the calculation's, and may not hold in real contacts. The 25 electron barriers that were calculated at 0.6 eV or less, with 1.5 eV or more for holes, were 0.5 eV too low on average. About a fifth of the library was added after this comparison: most of its magnets, ordered alloys and semimetals, every crystal of over 24 atoms, and those with Pr, Nd or a noble gas. Eleven electron barriers with those metals, seven of them Cr's, were then 0.77 eV off, or 0.43 without Cr on BN, which was 2.2 eV too low. Three more were stopped unfinished.", "properties": {"electron barrier": {"bar": "missed, with an error in a change of substrate of 0.63 eV, against a bar of 0.40 and 1.31 for predicting no change", "least_change_taken_as_resolved": "0.65 eV"}, "hole barrier": {"bar": "missed, with an error in a change of substrate of 0.80 eV, against a bar of 0.40 and 1.71 for predicting no change", "least_change_taken_as_resolved": "0.8 eV"}}, "failed": {"a barrier's change between two metals on one substrate": "an error of 0.44 eV, against a bar of 0.40 and 0.38 for predicting no change", "work of separation": "an error in a change of 1.04 J/m², against a bar of 0.45 and 0.54 for predicting no change"}}, "known_limit": "Against measurements of liquid metals on crystals with a gap, this method's works of separation did worse than predicting no change. They are those of ideal, clean faces, and can be many times the measured ones, above all on diamond, SiC and nitrides.", "warnings": ["Nothing tests how far the two crystals would react in time, or whether this interface could be grown. Other faces, endings or oxygen contents can give very different values."], "caution": "Some of these results are doubtful; see the notes after them.", "substrate": {"formula": "SiC", "space_group": "P6_3mc (4H)", "lattice_lengths_A": [3.074, 3.074, 10.063], "face": "(10-10)", "cells_in_the_ending": 1, "outer_planes_before_relaxing": "SiC, Si₂C₂ at 0.9 Å, SiC at 1.8 Å, SiC at 2.7 Å", "on_the_relaxed_bare_face": "each element's outermost atom lies at a depth of 0.0 Å for C and 0.1 Å for Si", "hse06_gap_eV": 3.14, "r2scan_rvv10_gap_without_spin_orbit_coupling_eV": 2.57, "spin_orbit_coupling_included": false, "bare_ionisation_energy_eV": 6.39, "bare_electron_affinity_eV": 3.25}, "film": {"formula": "ScNi2", "space_group": "Fd-3m", "lattice_lengths_A": [6.838, 6.838, 6.838], "face": "(100)", "cells_in_the_ending": 1, "outer_planes_before_relaxing": "Sc, Ni₂ at 0.9 Å, Sc at 1.7 Å, Ni₂ at 2.6 Å", "on_the_relaxed_bare_face": "each element's outermost atom lies at a depth of 0.0 Å for Sc and 1.0 Å for Ni", "note": "The lattice lengths are the unstrained crystal's, and the bare levels the strained film's.", "bare_work_function_eV": 3.08}, "fit": "4 cells of ScNi₂(100) on 3 of SiC(10-10), with [01-1] along [1-210], in 92.8 Å² and 252 atoms; the film is strained by +4.1% and −4.6% in the plane and +0.6% along its normal", "values": {"electron_barrier_eV": 1.36, "hole_barrier_eV": 1.78, "work_of_separation_J_per_m2": 3.89, "shortest_distance_across_A": 2.03, "interface_dipole_eV": -1.53}, "standard_errors": {}, "definitions": {"electron_barrier_eV": "The substrate's conduction edge less the Fermi level.", "hole_barrier_eV": "The Fermi level less the substrate's valence edge.", "work_of_separation_J_per_m2": "The energy to part the interface into two relaxed slabs, with the film still strained.", "shortest_distance_across_A": "The shortest distance between an atom of the substrate and one of the film.", "interface_dipole_eV": "How far joining raises the film's levels against the substrate's, from where a common vacuum level puts them."}, "search": ["the learned potential PET-MAD, with D3's dispersion, relaxed 32 placings of 3 pairs of endings, and has a work of separation of 4.22 J/m² for this one", "SiC ends, before relaxing and in one cell of its face, in SiC, Si₂C₂ at 0.9 Å, SiC at 1.8 Å, SiC at 2.7 Å", "ScNi₂ ends, before relaxing and in one cell of its face, in Sc, Ni₂ at 0.9 Å, Sc at 1.7 Å, Ni₂ at 2.6 Å"], "other_endings": ["in the same DFT with ScNi₂ ending in Ni, Sc at 0.9 Å, Ni₂ at 1.7 Å, Sc at 2.6 Å (the cut goes through a plane of Ni₂, and leaves it partly filled, with Ni), which ranks 0.18 J/m² behind: electron barrier 1.55 eV, hole barrier 1.59 eV, dipole −0.92 eV and work of separation 3.91 J/m², with a bare work function of 3.88 eV for ScNi₂ and Ni–C nearest across (its joined cell's furthest atom, of Ni, moved 2.91 Å; less sure, for states deep in a bare slab's gap, a rearranged joined cell and a rearranged bare slab)", "in the same DFT with ScNi₂ ending in Ni₂, Sc at 0.9 Å, Ni₂ at 1.7 Å, Sc at 2.6 Å, which ranks 0.44 J/m² behind: electron barrier 1.56 eV, hole barrier 1.58 eV, dipole −0.49 eV and work of separation 3.45 J/m², with a bare work function of 4.33 eV for ScNi₂ and Ni–C nearest across (its joined cell's furthest atom, of Sc, moved 1.21 Å; less sure, for states deep in a bare slab's gap and a rearranged joined cell)"], "bonding": "shortest distance across 2.03 Å (Ni–C, the film's atom first); contacts within 1.17 times their covalent radii and 0.7 Å of both atoms' shortest: Ni–C 4.3 per nm² at 2.03–2.10 Å, Sc–C 11.9 per nm² at 2.22–2.74 Å, Ni–Si 7.5 per nm² at 2.33–2.72 Å, Sc–Si 16.2 per nm² at 2.55–3.02 Å", "structure": {"cell_A": [[9.222, 0.0, 0.0], [0.0, 10.063, 0.0], [0.0, 0.0, 43.2]], "symbols": "Si C Si Si C C Si C Si C Si Si C C Si C Si C Si Si C C Si C Si C Si Si C C Si C Si C Si Si C C Si C Si C Si Si C C Si C Si C Si Si C C Si C Si C Si Si C C Si C Si C Si Si C C Si C Si C Si Si C C Si C Si C Si Si C C Si C Si C Si Si C C Si C Si C Si Si C C Si C Si C Si Si C C Si C Si C Si Si C C Si C Si C Si Si C C Si C Si C Si Si C C Si C Si C Si Si C C Si C Si C Si Si C C Si C Si C Si Si C C Si C Si C Si Si C C Si C Ni Ni Sc Ni Ni Sc Ni Ni Sc Ni Ni Sc Ni Ni Sc Ni Ni Sc Ni Ni Sc Ni Ni Sc Ni Ni Sc Ni Ni Sc Ni Ni Sc Ni Ni Sc Ni Ni Sc Ni Ni Sc Ni Ni Sc Ni Ni Sc Ni Ni Sc Ni Ni Sc Ni Ni Sc Ni Ni Sc Ni Ni Sc Ni Ni Sc Ni Ni Sc Ni Ni Sc Ni Ni Sc Ni Ni Sc Ni Ni Sc Ni Ni Sc", "substrate_atoms": 168, "positions_from_the_learned_potential_A": [[1.54, 2.4, 6.88], [1.54, 0.69, 6.82], [3.07, 9.98, 7.43], [3.07, 5.07, 7.73], [3.07, 8.19, 7.66], [3.07, 3.26, 7.44], [1.54, 7.62, 8.4], [1.54, 5.69, 8.47], [0.0, 2.47, 9.38], [9.22, 0.63, 9.34], [1.54, 0.0, 10.21], [1.54, 5.05, 10.27], [1.54, 8.18, 10.25], [1.54, 3.17, 10.2], [3.07, 7.58, 11.11], [3.07, 5.66, 11.12], [1.54, 2.52, 12.01], [1.54, 0.62, 12.01], [3.07, 0.0, 12.9], [3.07, 5.03, 12.9], [3.07, 8.18, 12.9], [3.07, 3.15, 12.9], [1.54, 7.55, 13.78], [1.54, 5.66, 13.78], [0.0, 2.52, 14.67], [0.0, 0.62, 14.67], [1.54, 0.0, 15.56], [1.54, 5.03, 15.56], [1.54, 8.18, 15.56], [1.54, 3.15, 15.56], [3.07, 7.55, 16.45], [3.07, 5.66, 16.45], [1.54, 2.52, 17.33], [1.54, 0.62, 17.33], [3.07, 0.0, 18.22], [3.07, 5.03, 18.22], [3.07, 8.18, 18.22], [3.07, 3.15, 18.22], [1.54, 7.55, 19.11], [1.54, 5.66, 19.11], [0.0, 2.5, 19.97], [9.22, 0.62, 20.02], [1.53, 10.06, 20.93], [1.53, 5.03, 20.86], [1.54, 8.18, 20.9], [1.53, 3.14, 20.85], [3.07, 7.57, 21.8], [3.08, 5.68, 21.72], [1.51, 2.46, 22.61], [1.53, 0.59, 22.73], [0.0, 0.04, 23.78], [9.22, 4.96, 23.45], [0.0, 8.17, 23.57], [0.0, 3.12, 23.54], [1.48, 7.38, 24.37], [1.53, 5.52, 24.33], [4.61, 2.4, 6.88], [4.61, 0.69, 6.82], [6.15, 9.98, 7.43], [6.15, 5.07, 7.73], [6.15, 8.19, 7.66], [6.15, 3.26, 7.44], [4.61, 7.62, 8.4], [4.61, 5.69, 8.47], [3.07, 2.47, 9.38], [3.07, 0.63, 9.34], [4.61, 0.0, 10.21], [4.61, 5.05, 10.27], [4.61, 8.18, 10.25], [4.61, 3.17, 10.2], [6.15, 7.58, 11.11], [6.15, 5.66, 11.12], [4.61, 2.52, 12.01], [4.61, 0.62, 12.01], [6.15, 0.0, 12.9], [6.15, 5.03, 12.9], [6.15, 8.18, 12.9], [6.15, 3.15, 12.9], [4.61, 7.55, 13.78], [4.61, 5.66, 13.78], [3.07, 2.52, 14.67], [3.07, 0.62, 14.67], [4.61, 0.0, 15.56], [4.61, 5.03, 15.56], [4.61, 8.18, 15.56], [4.61, 3.15, 15.56], [6.15, 7.55, 16.45], [6.15, 5.66, 16.45], [4.61, 2.52, 17.33], [4.61, 0.62, 17.33], [6.15, 0.0, 18.22], [6.15, 5.03, 18.22], [6.15, 8.18, 18.22], [6.15, 3.15, 18.22], [4.61, 7.55, 19.11], [4.61, 5.66, 19.11], [3.07, 2.5, 19.97], [3.07, 0.61, 20.02], [4.61, 10.05, 20.91], [4.61, 5.04, 20.86], [4.61, 8.17, 20.91], [4.61, 3.16, 20.81], [6.15, 7.57, 21.8], [6.15, 5.67, 21.73], [4.61, 2.46, 22.5], [4.62, 0.59, 22.68], [3.09, 0.1, 23.72], [3.07, 4.98, 23.44], [3.06, 8.18, 23.65], [3.07, 3.12, 23.43], [4.61, 7.37, 24.4], [4.61, 5.52, 24.35], [7.68, 2.4, 6.88], [7.68, 0.69, 6.82], [9.22, 9.98, 7.43], [9.22, 5.07, 7.73], [9.22, 8.19, 7.66], [9.22, 3.26, 7.44], [7.68, 7.62, 8.4], [7.68, 5.69, 8.47], [6.15, 2.47, 9.38], [6.15, 0.63, 9.34], [7.68, 0.0, 10.21], [7.68, 5.05, 10.27], [7.68, 8.18, 10.25], [7.68, 3.17, 10.2], [9.22, 7.58, 11.11], [9.22, 5.66, 11.12], [7.68, 2.52, 12.01], [7.68, 0.62, 12.01], [9.22, 0.0, 12.9], [9.22, 5.03, 12.9], [9.22, 8.18, 12.9], [9.22, 3.15, 12.9], [7.68, 7.55, 13.78], [7.68, 5.66, 13.78], [6.15, 2.52, 14.67], [6.15, 0.62, 14.67], [7.68, 0.0, 15.56], [7.68, 5.03, 15.56], [7.68, 8.18, 15.56], [7.68, 3.15, 15.56], [9.22, 7.55, 16.45], [9.22, 5.66, 16.45], [7.68, 2.52, 17.33], [7.68, 0.62, 17.33], [9.22, 0.0, 18.22], [9.22, 5.03, 18.22], [9.22, 8.18, 18.22], [9.22, 3.15, 18.22], [7.68, 7.55, 19.11], [7.68, 5.66, 19.11], [6.16, 2.51, 19.97], [6.15, 0.61, 20.02], [7.69, 10.05, 20.93], [7.69, 5.03, 20.86], [7.68, 8.18, 20.9], [7.7, 3.14, 20.85], [0.0, 7.55, 21.77], [9.22, 5.66, 21.72], [7.72, 2.46, 22.6], [7.7, 0.59, 22.73], [6.14, 0.1, 23.72], [6.15, 4.98, 23.44], [6.17, 8.17, 23.65], [6.16, 3.11, 23.43], [7.75, 7.38, 24.37], [7.69, 5.52, 24.34], [5.75, 8.5, 36.38], [3.5, 8.49, 36.38], [4.62, 5.98, 35.8], [2.31, 4.73, 34.79], [2.31, 7.23, 34.79], [4.62, 8.5, 34.04], [3.47, 5.98, 33.14], [5.76, 5.98, 33.13], [2.31, 8.5, 32.24], [4.62, 7.24, 31.43], [4.62, 4.72, 31.42], [2.45, 5.95, 30.52], [5.79, 8.52, 29.73], [3.45, 8.52, 29.72], [4.62, 3.52, 27.64], [2.29, 4.77, 28.04], [2.2, 7.24, 28.1], [4.63, 6.5, 28.27], [3.47, 5.43, 26.06], [5.78, 5.41, 26.04], [3.07, 8.62, 26.14], [1.14, 8.5, 36.38], [8.11, 8.49, 36.38], [0.01, 5.98, 35.8], [6.93, 4.73, 34.79], [6.92, 7.23, 34.79], [0.01, 8.5, 34.04], [8.09, 5.98, 33.14], [1.15, 5.98, 33.13], [6.92, 8.5, 32.24], [0.01, 7.24, 31.43], [0.01, 4.72, 31.42], [6.79, 5.95, 30.53], [1.15, 8.52, 29.76], [8.09, 8.53, 29.76], [0.01, 6.15, 28.87], [6.94, 4.77, 28.03], [7.05, 7.25, 28.1], [0.01, 8.46, 26.68], [7.99, 6.08, 26.25], [1.26, 6.08, 26.25], [6.16, 8.62, 26.14], [5.75, 3.46, 36.38], [3.5, 3.46, 36.38], [4.62, 0.95, 35.8], [2.31, 9.76, 34.79], [2.31, 2.2, 34.79], [4.62, 3.46, 34.04], [3.47, 0.95, 33.14], [5.76, 0.95, 33.13], [2.31, 3.47, 32.24], [4.62, 2.21, 31.43], [4.62, 9.75, 31.42], [2.38, 0.99, 30.55], [5.79, 3.43, 29.78], [3.44, 3.42, 29.78], [4.62, 0.58, 28.46], [2.19, 9.82, 28.09], [2.28, 2.2, 27.87], [4.62, 3.01, 25.01], [3.4, 0.99, 26.02], [5.82, 0.99, 26.03], [1.67, 3.3, 25.25], [1.14, 3.46, 36.38], [8.11, 3.46, 36.38], [0.01, 0.95, 35.8], [6.93, 9.76, 34.79], [6.92, 2.2, 34.79], [0.01, 3.46, 34.04], [8.09, 0.95, 33.14], [1.15, 0.95, 33.13], [6.92, 3.47, 32.24], [0.01, 2.21, 31.43], [0.01, 9.75, 31.42], [6.85, 0.99, 30.55], [1.17, 3.46, 29.76], [8.07, 3.46, 29.75], [0.0, 0.9, 28.73], [7.03, 9.82, 28.09], [6.95, 2.2, 27.87], [0.01, 3.62, 27.56], [8.11, 0.76, 26.12], [1.11, 0.79, 26.13], [7.57, 3.29, 25.25]], "relaxed_positions_A": [[1.54, 2.4, 6.88], [1.54, 0.69, 6.82], [3.07, 9.98, 7.43], [3.07, 5.07, 7.73], [3.07, 8.19, 7.66], [3.07, 3.26, 7.44], [1.54, 7.62, 8.4], [1.54, 5.69, 8.47], [0.0, 2.47, 9.38], [9.22, 0.63, 9.34], [1.54, 0.0, 10.21], [1.54, 5.05, 10.27], [1.54, 8.18, 10.25], [1.54, 3.17, 10.2], [3.07, 7.58, 11.11], [3.07, 5.66, 11.12], [1.54, 2.52, 12.01], [1.54, 0.62, 12.01], [3.07, 0.0, 12.9], [3.07, 5.03, 12.9], [3.07, 8.18, 12.9], [3.07, 3.15, 12.9], [1.54, 7.55, 13.78], [1.54, 5.66, 13.78], [0.0, 2.52, 14.67], [0.0, 0.62, 14.67], [1.54, 0.0, 15.56], [1.54, 5.03, 15.56], [1.54, 8.18, 15.56], [1.54, 3.15, 15.56], [3.07, 7.55, 16.45], [3.07, 5.66, 16.45], [1.54, 2.52, 17.33], [1.54, 0.62, 17.33], [3.07, 0.0, 18.22], [3.07, 5.03, 18.22], [3.07, 8.18, 18.22], [3.07, 3.15, 18.22], [1.54, 7.55, 19.11], [1.54, 5.66, 19.11], [-0.0, 2.5, 19.98], [9.22, 0.61, 20.01], [1.53, 10.06, 20.94], [1.54, 5.02, 20.87], [1.54, 8.18, 20.89], [1.53, 3.13, 20.87], [3.07, 7.57, 21.81], [3.08, 5.68, 21.74], [1.51, 2.46, 22.64], [1.51, 0.59, 22.76], [-0.06, -0.01, 23.74], [9.22, 4.98, 23.48], [-0.0, 8.14, 23.52], [0.0, 3.13, 23.56], [1.47, 7.41, 24.38], [1.54, 5.55, 24.35], [4.61, 2.4, 6.88], [4.61, 0.69, 6.82], [6.15, 9.98, 7.43], [6.15, 5.07, 7.73], [6.15, 8.19, 7.66], [6.15, 3.26, 7.44], [4.61, 7.62, 8.4], [4.61, 5.69, 8.47], [3.07, 2.47, 9.38], [3.07, 0.63, 9.34], [4.61, 0.0, 10.21], [4.61, 5.05, 10.27], [4.61, 8.18, 10.25], [4.61, 3.17, 10.2], [6.15, 7.58, 11.11], [6.15, 5.66, 11.12], [4.61, 2.52, 12.01], [4.61, 0.62, 12.01], [6.15, 0.0, 12.9], [6.15, 5.03, 12.9], [6.15, 8.18, 12.9], [6.15, 3.15, 12.9], [4.61, 7.55, 13.78], [4.61, 5.66, 13.78], [3.07, 2.52, 14.67], [3.07, 0.62, 14.67], [4.61, 0.0, 15.56], [4.61, 5.03, 15.56], [4.61, 8.18, 15.56], [4.61, 3.15, 15.56], [6.15, 7.55, 16.45], [6.15, 5.66, 16.45], [4.61, 2.52, 17.33], [4.61, 0.62, 17.33], [6.15, 0.0, 18.22], [6.15, 5.03, 18.22], [6.15, 8.18, 18.22], [6.15, 3.15, 18.22], [4.61, 7.55, 19.11], [4.61, 5.66, 19.11], [3.06, 2.5, 19.98], [3.07, 0.61, 20.02], [4.61, 10.05, 20.92], [4.61, 5.04, 20.86], [4.61, 8.18, 20.91], [4.61, 3.15, 20.82], [6.16, 7.56, 21.81], [6.15, 5.67, 21.74], [4.62, 2.47, 22.52], [4.62, 0.6, 22.71], [3.08, 0.1, 23.74], [3.09, 5.0, 23.47], [3.06, 8.18, 23.64], [3.08, 3.13, 23.45], [4.61, 7.39, 24.39], [4.62, 5.55, 24.39], [7.68, 2.4, 6.88], [7.68, 0.69, 6.82], [9.22, 9.98, 7.43], [9.22, 5.07, 7.73], [9.22, 8.19, 7.66], [9.22, 3.26, 7.44], [7.68, 7.62, 8.4], [7.68, 5.69, 8.47], [6.15, 2.47, 9.38], [6.15, 0.63, 9.34], [7.68, 0.0, 10.21], [7.68, 5.05, 10.27], [7.68, 8.18, 10.25], [7.68, 3.17, 10.2], [9.22, 7.58, 11.11], [9.22, 5.66, 11.12], [7.68, 2.52, 12.01], [7.68, 0.62, 12.01], [9.22, 0.0, 12.9], [9.22, 5.03, 12.9], [9.22, 8.18, 12.9], [9.22, 3.15, 12.9], [7.68, 7.55, 13.78], [7.68, 5.66, 13.78], [6.15, 2.52, 14.67], [6.15, 0.62, 14.67], [7.68, 0.0, 15.56], [7.68, 5.03, 15.56], [7.68, 8.18, 15.56], [7.68, 3.15, 15.56], [9.22, 7.55, 16.45], [9.22, 5.66, 16.45], [7.68, 2.52, 17.33], [7.68, 0.62, 17.33], [9.22, 0.0, 18.22], [9.22, 5.03, 18.22], [9.22, 8.18, 18.22], [9.22, 3.15, 18.22], [7.68, 7.55, 19.11], [7.68, 5.66, 19.11], [6.16, 2.5, 19.98], [6.14, 0.61, 20.01], [7.68, 10.05, 20.91], [7.69, 5.03, 20.87], [7.68, 8.18, 20.89], [7.69, 3.14, 20.86], [0.0, 7.54, 21.75], [9.22, 5.65, 21.73], [7.71, 2.46, 22.62], [7.68, 0.59, 22.68], [6.17, 0.08, 23.75], [6.14, 4.99, 23.48], [6.17, 8.16, 23.64], [6.16, 3.12, 23.45], [7.76, 7.39, 24.38], [7.68, 5.53, 24.37], [5.78, 8.52, 36.46], [3.52, 8.52, 36.45], [4.65, 6.0, 35.87], [2.34, 4.75, 34.86], [2.34, 7.26, 34.86], [4.64, 8.52, 34.12], [3.5, 6.0, 33.21], [5.79, 6.0, 33.21], [2.34, 8.52, 32.32], [4.64, 7.26, 31.51], [4.64, 4.75, 31.5], [2.45, 5.97, 30.6], [5.81, 8.53, 29.77], [3.47, 8.53, 29.77], [4.66, 3.5, 27.71], [2.32, 4.81, 28.12], [2.23, 7.29, 28.13], [4.64, 6.45, 28.45], [3.51, 5.33, 26.14], [5.8, 5.26, 26.09], [3.07, 8.65, 26.15], [1.17, 8.52, 36.46], [8.14, 8.52, 36.45], [0.04, 6.0, 35.87], [6.95, 4.75, 34.86], [6.95, 7.26, 34.86], [0.03, 8.52, 34.12], [8.11, 6.0, 33.21], [1.18, 6.0, 33.21], [6.95, 8.52, 32.32], [0.03, 7.26, 31.51], [0.03, 4.75, 31.5], [6.84, 5.96, 30.6], [1.18, 8.55, 29.83], [8.1, 8.56, 29.83], [0.03, 6.22, 28.92], [6.99, 4.78, 28.09], [7.05, 7.27, 28.15], [0.0, 8.52, 26.78], [7.97, 6.09, 26.3], [1.3, 6.07, 26.3], [6.19, 8.59, 26.16], [5.78, 3.49, 36.46], [3.52, 3.49, 36.45], [4.65, 0.97, 35.87], [2.34, 9.78, 34.86], [2.34, 2.22, 34.86], [4.64, 3.49, 34.12], [3.5, 0.97, 33.21], [5.79, 0.97, 33.21], [2.34, 3.49, 32.32], [4.64, 2.23, 31.51], [4.64, 9.78, 31.5], [2.41, 1.02, 30.61], [5.84, 3.45, 29.86], [3.47, 3.47, 29.87], [4.62, 0.56, 28.49], [2.18, 9.84, 28.12], [2.34, 2.24, 28.02], [4.62, 2.88, 25.04], [3.23, 1.0, 26.09], [5.8, 0.95, 26.12], [1.68, 3.38, 25.26], [1.17, 3.49, 36.46], [8.14, 3.49, 36.45], [0.04, 0.97, 35.87], [6.95, 9.78, 34.86], [6.95, 2.22, 34.86], [0.03, 3.49, 34.12], [8.11, 0.97, 33.21], [1.18, 0.97, 33.21], [6.95, 3.49, 32.32], [0.03, 2.23, 31.51], [0.03, 9.78, 31.5], [6.85, 1.01, 30.61], [1.21, 3.48, 29.86], [8.09, 3.45, 29.83], [-0.0, 0.93, 28.85], [7.05, 9.83, 28.1], [6.99, 2.2, 27.93], [0.06, 3.65, 27.66], [8.05, 0.53, 25.79], [0.9, 1.12, 26.42], [7.59, 3.28, 25.28]], "largest_force_eV_per_A": 0.077}, "notes_on_the_results": {"warnings": ["Alone, the slab of SiC has states deep in its gap, as a face that isn't fully reconstructed does. Its bare levels, the dipole and the work may therefore be far from a real surface's, and so may the line-up where the crystals hardly bond.", "The joined cell has rearranged, moving an atom of Sc in ScNi₂ by 2.8 Å, and another search could end elsewhere.", "The crystals have begun to react or mix, and the values include that. These atoms have lost at least half of their shortest bonds to their own crystal, and are bonded to the other: 1 Sc of ScNi₂ (from Ni to C)."]}, "run_times": ["structure search with the learned potential PET-MAD and D3 (252 atoms): 791 s on 16 vCPUs (Intel Xeon).", "r²SCAN+rVV10 potentials and edges of a bulk crystal in our DFT code (8 atoms): 9 s on 16 vCPUs (AMD EPYC).", "HSE06 band edges of a bulk crystal in our DFT code (8 atoms): 6 s on 16 vCPUs (AMD EPYC).", "r²SCAN+rVV10 relaxation of a slab in our DFT code, 7 runs (84 to 252 atoms): 65 to 682 s each on 16 vCPUs (AMD EPYC, Intel Xeon).", "r²SCAN+rVV10 single point of a slab in our DFT code, 3 runs (252 atoms): 338 to 659 s each on 60 vCPUs (AMD EPYC, Intel Xeon).", "r²SCAN+rVV10 single point of a slab in our DFT code, 4 runs (84 to 168 atoms): 124 to 373 s each on 16 vCPUs (AMD EPYC, Intel Xeon)."]}